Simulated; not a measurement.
{"formula": "PtAu2Ga6", "space_group": "Immm", "property": "Bader charges", "method": {"name": "r²SCAN, with Bader's analysis of the density", "program": "our DFT code", "known_error": "In our tests on over 100 crystals, our DFT code's and VASP's mean charges of an element differed by 0.01 e in the median, and by about 0.3 e at most, in perchlorates, where our DFT code's match a calculation with all the electrons."}, "notes": ["A Bader charge is not an oxidation state: in a salt it's usually smaller, and in an alloy it also counts how the atoms share the space.", "Our own script averages the atoms' charges, and gives any maximum of the density on a bond between two like atoms of a non-metal or metalloid to those atoms.", "Electrons between the atoms, as in an electride, count as an atom's unless the density has a maximum there.", "The values leave out spin–orbit coupling."], "structure": {"cell": {"a": 4.266, "b": 6.052, "c": 12.805}, "sites": [["Pt", "2a", 0, 0, 0], ["Au", "4i", 0, 0, 0.3337], ["Ga", "4h", 0, 0.2603, 0.5], ["Ga", "8l", 0, 0.245, 0.1629]], "relaxed_in": "r²SCAN", "starting_structure": "a guess, made by putting other elements into another crystal's structure, and relaxing or resizing it with learned potentials"}, "values": {"mean_charges_e": {"Pt": -1.37, "Au": -1.15, "Ga": 0.61}, "mean_basin_volumes_Å3": {"Pt": 23.9, "Au": 24.5, "Ga": 15.4}}, "ground_state": {"method": "r²SCAN", "program": "our DFT code", "energy_above_hull_meV_per_atom": 0, "magnetic_order": "none"}, "run_times": {"this_property": ["Our DFT code, r²SCAN single point with Bader charges (9 atoms, 540 k-points): 28 s on 4 vCPUs (AMD EPYC)."]}}